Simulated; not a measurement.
{"series": "The size of an interstitial As in crystals with a gap, at the charge +1", "what_changes": "the host", "about": "These values are gathered from the members' own records, and the series may have further members that aren't given here. A pair of members is compared in the methods that have both. The methods disagree on it if two put it in opposite orders, each by more than any stated margin, and it's otherwise too close to tell if one is within that margin. Signs are counted likewise. A percentage is null where the mean size is within the margin. Agreement between methods doesn't show that they're right.", "quantities": [{"quantity": "the relaxation volume with the Fermi level tied to the conduction band's edge, in Å³", "methods_and_checks": ["Plane-wave PAW DFT, from supercells' stresses, with each method on its own lattice. Against measurements, and as a share of their mean size, HSE06 missed the volumes of 12 dopants in Si, Ge, GaAs and diamond by 20% on average, the pressure shifts of 16 levels in Si, Ge, GaAs and InP by 19%, and the traceless dipoles of 6 defects in Si and diamond by 26%, with every clear sign right. Most of those levels' shifts are largely the band's own. No other host was checked, and so no oxide or nitride."], "members": [{"member": "In0.5Ga0.5As ordered in (001) planes", "HSE06": 48.1, "DD-r²SCAN": 47.6, "r²SCAN": 47.6}, {"member": "silicon", "HSE06": 20.1, "DD-r²SCAN": 20.6, "r²SCAN": 20.7}, {"member": "zinc-blende GaAs", "HSE06": 49.0, "DD-r²SCAN": 48.9, "r²SCAN": 49.0}], "agreement": {"margin": 0.7, "all methods": {"on_each_member's_sign": {"agree": 3, "disagree": 0}, "on_each_pair's_order": {"agree": 3, "disagree": 0}}, "DD-r²SCAN against HSE06": {"on_each_member's_sign": {"agree": 3, "disagree": 0}, "on_each_pair's_order": {"agree": 3, "disagree": 0}, "mean_difference": -0.0333, "mean_absolute_difference_as_percent_of_the_mean_size": 0.9, "mean_absolute_difference_in_changes_between_members_as_percent_of_their_mean_size": 3.5}, "r²SCAN against HSE06": {"on_each_member's_sign": {"agree": 3, "disagree": 0}, "on_each_pair's_order": {"agree": 3, "disagree": 0}, "mean_difference": 0.0333, "mean_absolute_difference_as_percent_of_the_mean_size": 0.9, "mean_absolute_difference_in_changes_between_members_as_percent_of_their_mean_size": 3.8}}}]}